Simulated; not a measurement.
{"formula": "ScCu5In7", "space_group": "Imm2", "property": "orbital make-up of the electronic states", "method": {"name": "r²SCAN, with Löwdin's projections of the states", "program": "our DFT code", "known_error": "In our tests on 61 crystals, our DFT code and VASP agreed within 0.05 eV on a centre and 1 point on a share nine times in ten, but another choice of orbitals often changes a share by 10 to 60% of itself, and typically moves a centre by 0.1 eV, or by 0.3 for an early metal's d and 0.7 for a metal's p."}, "notes": ["Our DFT code projects the states on free atoms' orbitals, made orthogonal by Löwdin's method, and our own script averages over energy, so counts and shares are approximate.", "A shell's centre is the mean energy of the middle 80% of its filled states, over all its element's atoms, and its marks are the means around their 10% and 90% points. Its count includes its share of the bonds, so a formally empty shell has one too.", "Energies are from the Fermi level, and states are counted down to −12 eV, or −17 for Sc 3d, In 5s and In 5p. A shell may have gaps between its marks, so its centre is a mean and needn't be a level. Weight in a distant band can pull a mark far out, and the centre too.", "Densities of states are of both spins, and are converged to about 5%, except beside narrow peaks and in dips. Those at the Fermi level are averaged over about 0.1 eV, so beside a steep edge they take in its tail.", "The rest of the states lies in shells that aren't named, such as most elements' outer s, or in no orbital, as between the atoms. Most metals' empty p shells aren't projected on, so their neighbours' counts and shares take in part of that weight.", "The d shell of Sc is wide enough to take in part of the neighbours' states, so its weight in the filled states and at the Fermi level can be too high.", "These states are calculated without spin–orbit coupling, which would split In 5p."], "values": {"filled_shells": {"Sc 3d": {"electrons_per_atom": 2.0, "centre_eV": -1.69, "lower_mark_eV": -5.4, "upper_mark_eV": -0.3}, "Cu 3d": {"electrons_per_atom": 9.7, "centre_eV": -3.54, "lower_mark_eV": -4.4, "upper_mark_eV": -2.6}, "In 5s": {"electrons_per_atom": 1.1, "centre_eV": -6.12, "lower_mark_eV": -9.7, "upper_mark_eV": -1.7}, "In 5p": {"electrons_per_atom": 2.3, "centre_eV": -3.89, "lower_mark_eV": -8.2, "upper_mark_eV": -0.9}}, "states_at_the_fermi_level_per_eV_per_atom": 0.26, "mean_states_per_eV_per_atom_in_ranges_from_the_fermi_level": {"−1.5 to 0 eV": 0.35, "−0.3 to 0 eV": 0.28, "0 to 0.3 eV": 0.28, "0 to 1.5 eV": 0.44}, "shares_at_the_fermi_level_percent": {"In 5p": 45, "Sc 3d": 23, "In 5s": 14, "Cu 3d": 9, "the rest": 10}, "states_at_the_fermi_level_per_eV_per_atom_of_its_element": {"Sc 3d": 0.76, "Cu 3d": 0.061, "In 5s": 0.066, "In 5p": 0.21}}, "structure": {"cell": {"a": 5.513, "b": 9.285, "c": 9.261}, "sites": [["Sc", "2a", 0, 0, 0], ["Cu", "2b", 0, 0.5, 0.253], ["Cu", "8e", 0.2428, 0.2449, 0.7496], ["In", "2a", 0, 0, 0.3451], ["In", "2a", 0, 0, 0.6657], ["In", "2b", 0, 0.5, 0.7353], ["In", "4d", 0, 0.3193, 0.4841], ["In", "4d", 0, 0.3302, 0.0118]], "relaxed_in": "r²SCAN", "starting_structure": "a guess, made by putting other elements into a known structure and scaling its cell"}, "ground_state": {"method": "r²SCAN", "program": "our DFT code", "energy_above_hull_meV_per_atom": 92, "magnetic_order": "none"}, "notes_on_the_results": {"notes": ["Within 1.5 eV of the Fermi level the density of states, per eV and atom and averaged over about 0.1 eV, is highest (0.73) at the upper end of that range. Within 1.5 eV of the Fermi level it is lowest (0.26) at the Fermi level."]}, "run_times": {"this_property": ["Our DFT code, r²SCAN single point with density of states (13 atoms, 8×8×8 k-mesh, 14×14×14 k-mesh for the density of states): 1.8 min on 16 vCPUs (AMD EPYC)."]}}